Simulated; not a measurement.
{"material": "P2₁/c Ba₃P₁₄(10-1) on P-3m1 SnS₂(0001)", "family": "junctions of semiconductors and insulators", "design": {"substrate": "SnS2", "film": "Ba3P14", "fit": 1}, "method": "One abrupt interface between two stoichiometric slabs in vacuum, at 0 K, with the film strained to the substrate. Indices are on the axes of each space group's standard setting. Each crystal was relaxed beforehand in r²SCAN+rVV10 in VASP. The learned potential PET-MAD ranked its faces and endings, and with D3 chose the arrangement, and but for magnetic metals and some other magnets set the film's thinning and inner displacements and each slab's far face, which DFT holds as they are. r²SCAN+rVV10 in our DFT code (PAW, 480 eV, dipole correction) relaxed up to 6 Å on each side of the interface, and the same atoms of each slab alone, for up to three pairs of endings. The values are those of the pair with the highest work of separation less the cost of its two cuts, which is the potential's less what the bare slabs gain in DFT. Band edges are those of the unstrained bulk crystals in HSE06, plus any spin–orbit shift from r²SCAN in VASP, lined up by the atoms' potentials in each slab's middle, and followed to the interface along any field there.", "check_against_measurements": {"summary": "The valence offsets were compared with published measurements on 103 pairs, whatever face was measured, and the conduction offsets on 40, many of them derived from measured gaps. They were 0.91 and 0.93 eV off (root mean square). Half of the valence offsets were within 0.38 eV, but 19 missed by over 1 eV, and the worst by 3.9 eV. Sorted afterwards, those with a face that is said to be made neutral by a partly filled plane, or with a warning of a field, did no better than predicting no change, and those with a gap of over 6 eV were about 1.2 eV off. The work and the dipole are unchecked. About a fifth of the library was added after this comparison: most of its magnets, ordered alloys and semimetals, every crystal of over 24 atoms, and those with Pr, Nd or a noble gas.", "properties": {"valence offset": {"bar": "missed, with a mean error in a change of 0.92 eV, against a bar of 0.35 and 1.76 for predicting no change", "least_change_taken_as_resolved": "0.95 eV"}, "conduction offset": {"bar": "missed, with a mean error in a change of 0.70 eV, against a bar of 0.35 and 1.42 for predicting no change", "least_change_taken_as_resolved": "0.95 eV"}}}, "warnings": ["Only those faces of Ba₃P₁₄ that have small cells were tried, so it may have one of lower energy.", "Nothing tests how far the two crystals would react in time, or whether this interface could be grown. Other faces, endings or oxygen contents can give very different values."], "caution": "Some of these results are doubtful; see the notes after them.", "substrate": {"formula": "SnS2", "space_group": "P-3m1", "lattice_lengths_A": [3.664, 3.664, 5.928], "face": "(0001)", "cells_in_the_ending": 1, "outer_planes_before_relaxing": "S, Sn at 1.5 Å, S at 2.9 Å", "on_the_relaxed_bare_face": "each element's outermost atom lies at a depth of 0.0 Å for S and 1.5 Å for Sn", "hse06_gap_eV": 2.28, "r2scan_rvv10_gap_without_spin_orbit_coupling_eV": 1.69, "spin_orbit_coupling_included": true, "bare_ionisation_energy_eV": 7.31, "bare_electron_affinity_eV": 5.03}, "film": {"formula": "Ba3P14", "space_group": "P2_1/c", "lattice_lengths_A": [6.536, 12.994, 11.892], "face": "(10-1)", "cells_in_the_ending": 1, "outer_planes_before_relaxing": "P, P at 0.4 Å, Ba at 0.8 Å, P₂ at 1.8 Å (the cut goes through a plane of P₅, and leaves it partly filled, with P)", "on_the_relaxed_bare_face": "each element's outermost atom lies at a depth of 0.0 Å for P and 1.3 Å for Ba", "note": "The lattice lengths are the unstrained crystal's, and the bare levels the strained film's.", "hse06_gap_eV": 2.43, "r2scan_rvv10_gap_without_spin_orbit_coupling_eV": 1.98, "spin_orbit_coupling_included": true, "bare_ionisation_energy_eV": 5.22, "bare_electron_affinity_eV": 2.78}, "fit": "1 cell of Ba₃P₁₄(10-1) on 11 of SnS₂(0001), with [101] along [5-4-10], in 127.9 Å² and 234 atoms; the film is strained by +2.8% and −4.1% in the plane and +0.7% along its normal", "values": {"valence_offset_eV": 0.58, "conduction_offset_eV": 0.73, "work_of_separation_J_per_m2": 0.24, "shortest_distance_across_A": 3.03, "interface_dipole_eV": -1.52, "alignment": "staggered (type II), with the lower conduction edge in SnS₂ and the higher valence edge in Ba₃P₁₄"}, "standard_errors": {}, "definitions": {"valence_offset_eV": "The film's valence edge less the substrate's.", "conduction_offset_eV": "The film's conduction edge less the substrate's.", "work_of_separation_J_per_m2": "The energy to part the interface into two relaxed slabs, with the film still strained.", "shortest_distance_across_A": "The shortest distance between an atom of the substrate and one of the film.", "interface_dipole_eV": "How far joining raises the film's levels against the substrate's, from where a common vacuum level puts them."}, "search": ["the learned potential PET-MAD, with D3's dispersion, relaxed 32 placings, and has a work of separation of 0.42 J/m² for this one", "SnS₂ ends, before relaxing and in one cell of its face, in S, Sn at 1.5 Å, S at 2.9 Å", "Ba₃P₁₄ ends, before relaxing and in one cell of its face, in P, P at 0.4 Å, Ba at 0.8 Å, P₂ at 1.8 Å (the cut goes through a plane of P₅, and leaves it partly filled, with P)"], "other_endings": [], "bonding": "shortest distance across 3.03 Å (P–S, the film's atom first); contacts within 1.17 times their covalent radii and 0.7 Å of both atoms' shortest: Ba–S 3.9 per nm² at 3.16–3.37 Å", "structure": {"cell_A": [[-1.832, 9.519, 0.0], [-12.824, -3.173, 0.0], [0.0, 0.0, 57.6]], "symbols": "S Sn S S Sn S S Sn S S Sn S S Sn S S Sn S S Sn S S Sn S S Sn S S Sn S S Sn S S Sn S S Sn S S Sn S S Sn S S Sn S S Sn S S Sn S S Sn S S Sn S S Sn S S Sn S S Sn S S Sn S S Sn S S Sn S S Sn S S Sn S S Sn S S Sn S S Sn S S Sn S S Sn S S Sn S S Sn S S Sn S S Sn S S Sn S S Sn S S Sn S S Sn S S Sn S S Sn S S Sn S P P Ba P P P P P Ba P P P P P P P Ba Ba P P P P P P P Ba P P P P P P P Ba Ba P P P P P P P Ba P P P P P P P Ba Ba P P P P P P P Ba P P P P P P P Ba Ba P P P P P P P Ba P P P P P P P Ba Ba P P P P P P P Ba P P P P P Ba P P", "substrate_atoms": 132, "positions_from_the_learned_potential_A": [[-9.16, 1.06, 6.68], [-10.99, 0.0, 8.14], [-10.99, 2.12, 9.6], [-9.16, 1.06, 12.6], [-10.99, -0.0, 14.07], [-10.99, 2.12, 15.53], [-9.16, 1.06, 18.53], [-10.99, -0.0, 19.99], [-10.99, 2.12, 21.46], [-9.18, 1.05, 24.41], [-10.97, -0.02, 25.9], [-10.96, 2.1, 27.41], [-10.99, 4.23, 6.68], [-12.82, 3.18, 8.14], [-12.82, 5.29, 9.6], [-10.99, 4.23, 12.6], [-12.82, 3.17, 14.07], [-12.82, 5.29, 15.53], [-10.99, 4.23, 18.53], [-12.82, 3.17, 19.99], [-12.82, 5.29, 21.46], [-11.05, 4.2, 24.42], [-12.83, 3.17, 25.94], [-12.8, 5.27, 27.42], [-5.49, 1.06, 6.68], [-7.33, 0.0, 8.14], [-7.33, 2.12, 9.6], [-5.5, 1.06, 12.6], [-7.33, -0.0, 14.07], [-7.33, 2.12, 15.53], [-5.5, 1.06, 18.53], [-7.33, -0.0, 19.99], [-7.33, 2.12, 21.46], [-5.47, 1.03, 24.38], [-7.34, -0.01, 25.81], [-7.31, 2.11, 27.31], [-7.33, 4.23, 6.68], [-9.16, 3.18, 8.14], [-9.16, 5.29, 9.6], [-7.33, 4.23, 12.6], [-9.16, 3.17, 14.07], [-9.16, 5.29, 15.53], [-7.33, 4.23, 18.53], [-9.16, 3.17, 19.99], [-9.16, 5.29, 21.46], [-7.33, 4.21, 24.35], [-9.17, 3.19, 25.8], [-9.17, 5.25, 27.3], [-9.16, 7.41, 6.68], [-10.99, 6.35, 8.14], [-9.16, -1.05, 9.6], [-9.16, 7.4, 12.6], [-10.99, 6.35, 14.07], [-9.16, -1.06, 15.53], [-9.16, 7.4, 18.53], [-10.99, 6.35, 19.99], [-9.16, -1.06, 21.46], [-9.18, 7.38, 24.4], [-11.01, 6.32, 25.87], [-9.14, -1.06, 27.37], [-1.83, 1.06, 6.68], [-3.66, 0.0, 8.14], [-3.66, 2.12, 9.6], [-1.83, 1.06, 12.6], [-3.66, -0.0, 14.07], [-3.66, 2.12, 15.53], [-1.83, 1.06, 18.53], [-3.66, -0.0, 19.99], [-3.66, 2.12, 21.46], [-1.78, 1.06, 24.48], [-3.63, -0.02, 25.84], [-3.67, 2.09, 27.35], [-3.66, 4.23, 6.68], [-5.49, 3.18, 8.14], [-5.5, 5.29, 9.6], [-3.66, 4.23, 12.6], [-5.5, 3.17, 14.07], [-5.5, 5.29, 15.53], [-3.66, 4.23, 18.53], [-5.5, 3.17, 19.99], [-5.5, 5.29, 21.46], [-3.59, 4.22, 24.43], [-5.48, 3.15, 25.76], [-5.49, 5.21, 27.28], [-5.49, 7.41, 6.68], [-7.33, 6.35, 8.14], [-5.5, -1.05, 9.6], [-5.5, 7.4, 12.6], [-7.33, 6.35, 14.07], [-5.5, -1.06, 15.53], [-5.5, 7.4, 18.53], [-7.33, 6.35, 19.99], [-5.5, -1.06, 21.46], [-5.49, 7.39, 24.42], [-7.34, 6.3, 25.81], [-5.54, -1.01, 27.32], [-10.99, -2.11, 6.68], [-12.82, -3.17, 8.14], [-12.82, -1.05, 9.6], [-10.99, -2.12, 12.6], [0.0, 0.0, 14.07], [-12.82, -1.06, 15.53], [-10.99, -2.12, 18.53], [0.0, 0.0, 19.99], [-12.82, -1.06, 21.46], [-11.01, -2.13, 24.46], [-14.63, 6.29, 25.93], [-12.79, -1.05, 27.45], [-12.82, 1.06, 6.68], [-1.83, 3.18, 8.14], [-1.83, 5.29, 9.6], [-12.82, 1.06, 12.6], [-1.83, 3.17, 14.07], [-1.83, 5.29, 15.53], [-12.82, 1.06, 18.53], [-1.83, 3.17, 19.99], [-1.83, 5.29, 21.46], [-12.79, 1.05, 24.48], [-1.78, 3.18, 25.92], [-1.81, 5.26, 27.45], [-1.83, 7.41, 6.68], [-3.66, 6.35, 8.14], [-3.66, 8.46, 9.6], [-1.83, 7.4, 12.6], [-3.66, 6.35, 14.07], [-3.66, 8.46, 15.53], [-1.83, 7.4, 18.53], [-3.66, 6.35, 19.99], [-3.66, 8.46, 21.46], [-1.82, 7.37, 24.46], [-3.65, 6.33, 25.88], [-3.65, 8.44, 27.38], [-11.75, 4.26, 50.92], [-13.86, 4.7, 50.58], [-11.89, 1.14, 49.77], [-12.03, -2.96, 49.42], [-1.52, 6.4, 49.01], [-11.08, 4.48, 48.9], [-8.26, 1.96, 48.78], [-8.75, -0.22, 48.59], [-4.09, 4.32, 48.0], [-12.42, 5.98, 47.95], [-2.47, 1.7, 47.71], [-12.76, 3.73, 47.57], [-9.91, 1.28, 47.38], [-6.62, 2.31, 47.43], [-0.8, 3.06, 47.23], [-7.29, -1.02, 47.23], [-2.66, 8.52, 46.73], [-8.76, 4.45, 46.22], [-1.64, 4.66, 45.97], [-7.05, 0.74, 45.95], [-12.57, -1.3, 45.74], [-3.24, 1.51, 45.69], [-6.55, 7.33, 45.55], [-9.12, 1.32, 45.4], [-5.31, 5.45, 45.27], [-9.49, -1.94, 44.98], [-2.66, 3.37, 44.57], [-11.54, 4.35, 44.36], [-1.38, 1.53, 44.36], [-4.68, 7.33, 44.25], [-8.17, 7.04, 44.12], [-13.65, 4.85, 43.96], [-6.34, 4.23, 43.84], [-12.09, 1.12, 43.59], [-5.24, 0.4, 43.08], [-11.79, -2.87, 42.7], [-7.12, 5.87, 42.59], [-1.28, 6.5, 42.46], [-10.82, 4.52, 42.33], [-8.24, 1.91, 42.24], [-5.4, 7.21, 42.23], [-8.62, -0.34, 42.02], [-3.96, 4.4, 41.65], [-12.15, 5.97, 41.28], [-2.52, 1.58, 41.08], [-12.5, 3.72, 41.05], [-9.93, 1.12, 40.97], [-6.63, 2.3, 40.84], [-0.8, 2.93, 40.71], [-7.14, -1.02, 40.61], [-2.69, 8.39, 40.23], [-8.65, 4.5, 39.71], [-1.58, 4.57, 39.46], [-7.1, 0.77, 39.34], [-12.58, -1.42, 39.19], [-3.24, 1.46, 39.05], [-6.54, 7.27, 38.95], [-9.21, 1.27, 38.95], [-5.29, 5.39, 38.7], [-9.45, -1.97, 38.36], [-2.62, 3.35, 38.03], [-11.53, 4.31, 37.77], [-1.37, 1.48, 37.78], [-4.67, 7.28, 37.67], [-8.16, 6.99, 37.54], [-13.64, 4.8, 37.38], [-6.33, 4.18, 37.26], [-12.08, 1.07, 37.01], [-5.23, 0.35, 36.5], [-13.61, 6.6, 36.12], [-7.11, 5.82, 36.01], [-1.27, 6.45, 35.88], [-10.85, 4.47, 35.74], [-8.25, 1.9, 35.71], [-5.37, 7.17, 35.66], [-8.55, -0.35, 35.35], [-3.87, 4.35, 35.09], [-12.14, 5.93, 34.67], [-2.5, 1.56, 34.36], [-12.51, 3.69, 34.45], [-9.95, 1.13, 34.46], [-6.74, 2.45, 34.27], [-0.73, 2.8, 33.89], [-7.15, -0.88, 33.82], [-2.71, 8.41, 33.76], [-8.79, 4.94, 33.28], [-1.56, 4.39, 32.62], [-7.26, 1.0, 32.69], [-12.53, -1.63, 32.4], [-3.23, 1.32, 32.34], [-5.93, 7.29, 32.72], [-9.39, 1.5, 32.43], [-5.33, 5.19, 32.24], [-12.11, 0.74, 30.2], [-2.62, 3.14, 31.2], [-1.38, 1.23, 31.04], [-4.27, 6.83, 31.26], [-7.41, 7.77, 31.14], [-6.73, 4.32, 30.87], [-5.47, 1.36, 29.84], [-7.31, 6.07, 29.76], [-5.69, 7.52, 29.66]], "relaxed_positions_A": [[-9.16, 1.06, 6.68], [-10.99, 0.0, 8.14], [-10.99, 2.12, 9.6], [-9.16, 1.06, 12.6], [-10.99, 0.0, 14.07], [-10.99, 2.12, 15.53], [-9.16, 1.06, 18.53], [-10.99, 0.0, 19.99], [-10.99, 2.12, 21.46], [-9.2, 1.03, 24.44], [-10.98, -0.02, 25.95], [-10.97, 2.1, 27.46], [-10.99, 4.23, 6.68], [-12.82, 3.18, 8.14], [-12.82, 5.29, 9.6], [-10.99, 4.23, 12.6], [-12.82, 3.17, 14.07], [-12.82, 5.29, 15.53], [-10.99, 4.23, 18.53], [-12.82, 3.17, 19.99], [-12.82, 5.29, 21.46], [-11.07, 4.21, 24.45], [-12.83, 3.17, 25.99], [-12.79, 5.28, 27.47], [-5.49, 1.06, 6.68], [-7.33, 0.0, 8.14], [-7.33, 2.12, 9.6], [-5.5, 1.06, 12.6], [-7.33, 0.0, 14.07], [-7.33, 2.12, 15.53], [-5.5, 1.06, 18.53], [-7.33, 0.0, 19.99], [-7.33, 2.12, 21.46], [-5.48, 1.04, 24.41], [-7.35, -0.0, 25.84], [-7.3, 2.11, 27.35], [-7.33, 4.23, 6.68], [-9.16, 3.18, 8.14], [-9.16, 5.29, 9.6], [-7.33, 4.23, 12.6], [-9.16, 3.17, 14.07], [-9.16, 5.29, 15.53], [-7.33, 4.23, 18.53], [-9.16, 3.17, 19.99], [-9.16, 5.29, 21.46], [-7.32, 4.21, 24.38], [-9.18, 3.19, 25.84], [-9.19, 5.25, 27.36], [-9.16, 7.41, 6.68], [-10.99, 6.35, 8.14], [-9.16, -1.05, 9.6], [-9.16, 7.4, 12.6], [-10.99, 6.35, 14.07], [-9.16, -1.06, 15.53], [-9.16, 7.4, 18.53], [-10.99, 6.35, 19.99], [-9.16, -1.06, 21.46], [-9.19, 7.39, 24.43], [-11.01, 6.33, 25.92], [-9.13, -1.05, 27.42], [-1.83, 1.06, 6.68], [-3.66, 0.0, 8.14], [-3.66, 2.12, 9.6], [-1.83, 1.06, 12.6], [-3.66, 0.0, 14.07], [-3.66, 2.12, 15.53], [-1.83, 1.06, 18.53], [-3.66, 0.0, 19.99], [-3.66, 2.12, 21.46], [-1.79, 1.06, 24.52], [-3.64, -0.02, 25.89], [-3.68, 2.09, 27.4], [-3.66, 4.23, 6.68], [-5.49, 3.18, 8.14], [-5.5, 5.29, 9.6], [-3.66, 4.23, 12.6], [-5.5, 3.17, 14.07], [-5.5, 5.29, 15.53], [-3.66, 4.23, 18.53], [-5.5, 3.17, 19.99], [-5.5, 5.29, 21.46], [-3.6, 4.21, 24.45], [-5.48, 3.16, 25.81], [-5.47, 5.21, 27.34], [-5.49, 7.41, 6.68], [-7.33, 6.35, 8.14], [-5.5, -1.05, 9.6], [-5.5, 7.4, 12.6], [-7.33, 6.35, 14.07], [-5.5, -1.06, 15.53], [-5.5, 7.4, 18.53], [-7.33, 6.35, 19.99], [-5.5, -1.06, 21.46], [-5.49, 7.39, 24.45], [-7.34, 6.31, 25.86], [-5.55, -0.99, 27.36], [-10.99, -2.11, 6.68], [-12.82, -3.17, 8.14], [-12.82, -1.05, 9.6], [-10.99, -2.12, 12.6], [0.0, 0.0, 14.07], [-12.82, -1.06, 15.53], [-10.99, -2.12, 18.53], [0.0, 0.0, 19.99], [-12.82, -1.06, 21.46], [-11.02, -2.13, 24.5], [-14.64, 6.3, 25.99], [-12.79, -1.04, 27.5], [-12.82, 1.06, 6.68], [-1.83, 3.18, 8.14], [-1.83, 5.29, 9.6], [-12.82, 1.06, 12.6], [-1.83, 3.17, 14.07], [-1.83, 5.29, 15.53], [-12.82, 1.06, 18.53], [-1.83, 3.17, 19.99], [-1.83, 5.29, 21.46], [-12.8, 1.06, 24.52], [-1.79, 3.19, 25.97], [-1.8, 5.27, 27.5], [-1.83, 7.41, 6.68], [-3.66, 6.35, 8.14], [-3.66, 8.46, 9.6], [-1.83, 7.4, 12.6], [-3.66, 6.35, 14.07], [-3.66, 8.46, 15.53], [-1.83, 7.4, 18.53], [-3.66, 6.35, 19.99], [-3.66, 8.46, 21.46], [-1.81, 7.38, 24.5], [-3.65, 6.33, 25.93], [-3.66, 8.44, 27.44], [-11.73, 4.28, 50.91], [-13.85, 4.72, 50.57], [-11.88, 1.16, 49.76], [-12.02, -2.94, 49.41], [-1.5, 6.42, 49.0], [-11.07, 4.5, 48.89], [-8.24, 1.98, 48.77], [-8.73, -0.2, 48.58], [-4.08, 4.34, 47.99], [-12.4, 6.0, 47.94], [-2.45, 1.72, 47.7], [-12.75, 3.74, 47.56], [-9.9, 1.3, 47.37], [-6.61, 2.32, 47.42], [-0.78, 3.07, 47.22], [-7.28, -1.0, 47.22], [-2.64, 8.54, 46.72], [-8.75, 4.47, 46.21], [-1.62, 4.67, 45.96], [-7.04, 0.76, 45.94], [-12.56, -1.28, 45.73], [-3.23, 1.52, 45.68], [-6.54, 7.35, 45.54], [-9.1, 1.34, 45.39], [-5.3, 5.47, 45.26], [-9.48, -1.92, 44.97], [-2.65, 3.38, 44.56], [-11.53, 4.37, 44.35], [-1.36, 1.55, 44.35], [-4.67, 7.35, 44.24], [-8.15, 7.06, 44.11], [-13.64, 4.87, 43.95], [-6.33, 4.25, 43.83], [-12.07, 1.13, 43.58], [-5.22, 0.42, 43.07], [-11.78, -2.85, 42.69], [-7.1, 5.89, 42.58], [-1.27, 6.51, 42.45], [-10.8, 4.54, 42.32], [-8.23, 1.93, 42.23], [-5.38, 7.23, 42.22], [-8.6, -0.32, 42.01], [-3.94, 4.42, 41.64], [-12.14, 5.99, 41.27], [-2.5, 1.6, 41.07], [-12.49, 3.74, 41.04], [-9.92, 1.14, 40.96], [-6.62, 2.31, 40.83], [-0.79, 2.95, 40.7], [-7.13, -1.0, 40.6], [-2.67, 8.41, 40.22], [-8.64, 4.52, 39.7], [-1.56, 4.59, 39.45], [-7.08, 0.79, 39.33], [-12.56, -1.4, 39.18], [-3.22, 1.48, 39.04], [-6.52, 7.29, 38.94], [-9.19, 1.29, 38.94], [-5.28, 5.41, 38.69], [-9.44, -1.96, 38.35], [-2.61, 3.37, 38.02], [-11.51, 4.32, 37.76], [-1.35, 1.5, 37.77], [-4.66, 7.3, 37.66], [-8.14, 7.01, 37.53], [-13.63, 4.82, 37.37], [-6.32, 4.2, 37.25], [-12.06, 1.08, 37.0], [-5.21, 0.37, 36.49], [-13.6, 6.62, 36.11], [-7.1, 5.84, 36.0], [-1.26, 6.47, 35.87], [-10.82, 4.49, 35.73], [-8.26, 1.9, 35.72], [-5.36, 7.19, 35.65], [-8.52, -0.37, 35.33], [-3.87, 4.36, 35.09], [-12.12, 5.97, 34.66], [-2.51, 1.56, 34.36], [-12.5, 3.71, 34.44], [-9.94, 1.12, 34.46], [-6.74, 2.47, 34.27], [-0.73, 2.81, 33.89], [-7.1, -0.83, 33.8], [-2.71, 8.43, 33.76], [-8.75, 4.97, 33.25], [-1.58, 4.38, 32.6], [-7.25, 1.06, 32.68], [-12.53, -1.63, 32.39], [-3.22, 1.29, 32.34], [-5.96, 7.25, 32.73], [-9.39, 1.51, 32.42], [-5.34, 5.16, 32.2], [-12.09, 0.71, 30.21], [-2.63, 3.12, 31.18], [-1.36, 1.21, 31.04], [-4.28, 6.81, 31.26], [-7.51, 7.73, 31.17], [-6.72, 4.3, 30.81], [-5.48, 1.27, 29.86], [-7.31, 6.06, 29.74], [-5.74, 7.56, 29.71]], "largest_force_eV_per_A": 0.042}, "notes_on_the_results": {"warnings": ["Ba₃P₁₄'s bare levels, and so the dipole, are those of its partly filled plane, and may be far from a real surface's. So may the line-up, where the crystals hardly bond.", "The joined cell has next to no gap in r²SCAN, so the offsets depend on how the states there are filled.", "The joined cell has rearranged, moving an atom of Ba in Ba₃P₁₄ by 4.1 Å, and another search could end elsewhere."]}, "run_times": ["structure search with the learned potential PET-MAD and D3 (234 atoms): 845 s on 16 vCPUs (AMD EPYC).", "r²SCAN+rVV10 potentials and edges of a bulk crystal in our DFT code, 2 runs (3 to 34 atoms): 4 to 13 s each on 16 vCPUs (AMD EPYC).", "HSE06 band edges of a bulk crystal in our DFT code (3 atoms): 7 s on 16 vCPUs (Intel Xeon).", "HSE06 band edges of a bulk crystal in our DFT code (34 atoms): 10 s on 60 vCPUs (AMD EPYC).", "r²SCAN+rVV10 relaxation of a slab in our DFT code, 3 runs (102 to 234 atoms): 54 to 2,063 s each on 16 vCPUs (AMD EPYC, Intel Xeon).", "r²SCAN+rVV10 single point of a slab in our DFT code, 3 runs (102 to 234 atoms): 42 to 307 s each on 16 vCPUs (AMD EPYC, Intel Xeon)."]}